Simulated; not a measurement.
{"formula": "Sr5Si2P6", "space_group": "Pbam", "property": "Bader charges", "method": {"name": "r²SCAN+rVV10, with Bader's analysis of the density", "program": "our DFT code", "known_error": "In our tests on over 100 crystals, our DFT code's and VASP's mean charges of an element differed by 0.01 e in the median, and by about 0.3 e at most, in perchlorates, where our DFT code's match a calculation with all the electrons."}, "notes": ["Sites are numbered by element in the order of the structure's list, and are given only where an element's atoms differ by 0.05 e or more.", "A Bader charge is not an oxidation state: in a salt it's usually smaller, and in an alloy it also counts how the atoms share the space.", "Our own script averages the atoms' charges, and gives any maximum of the density on a bond between two like atoms of a non-metal or metalloid to those atoms."], "caution": "The crystal's structure or ground state is in some doubt; see the notes after the results.", "values": {"mean_charges_e": {"Sr": 1.42, "Si": 1.49, "P": -1.68}, "charges_of_unlike_sites_e": {"P1": -1.41, "P2": -1.81, "P3": -1.83}, "mean_basin_volumes_Å3": {"Sr": 19.0, "Si": 12.3, "P": 33.6}}, "structure": {"cell": {"a": 11.959, "b": 13.621, "c": 3.942}, "sites": [["Sr", "2a", 0, 0, 0], ["Sr", "4g", 0.1192, 0.2356, 0], ["Sr", "4g", 0.123, 0.5721, 0], ["Si", "4h", 0.2227, 0.9022, 0.5], ["P", "4g", 0.1471, 0.8199, 0], ["P", "4h", 0.09, 0.3957, 0.5], ["P", "4h", 0.1779, 0.0648, 0.5]], "relaxed_in": "r²SCAN+rVV10", "starting_structure": "a guess, made by putting other elements into another crystal's structure, and relaxing or resizing it with learned potentials"}, "ground_state": {"method": "r²SCAN+rVV10", "program": "our DFT code", "energy_above_hull_meV_per_atom": 58, "magnetic_order": "none"}, "notes_on_the_results": {"notes": ["The remaining notes are on the crystal's structure and ground state.", "In r²SCAN+rVV10, a gap as narrow as this crystal's is often half the real one, or less."]}, "run_times": {"this_property": ["Our DFT code, r²SCAN+rVV10 single point with Bader charges (26 atoms, 56 k-points): 19 s on 16 vCPUs (AMD EPYC)."]}}